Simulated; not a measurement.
{"material": "Fm-3m SrCl₂(110) on Imma SiB₃(010)", "family": "junctions of semiconductors and insulators", "design": {"substrate": "SiB3", "film": "SrCl2", "fit": 1}, "method": "One abrupt interface between two stoichiometric slabs in vacuum, at 0 K, with the film strained to the substrate. Indices are on the axes of each space group's standard setting. Each crystal was relaxed beforehand in r²SCAN+rVV10 in VASP. The learned potential PET-MAD ranked its faces and endings, and with D3 chose the arrangement, and but for magnetic metals and some other magnets set the film's thinning and inner displacements and each slab's far face, which DFT holds as they are. r²SCAN+rVV10 in our DFT code (PAW, 480 eV, dipole correction) relaxed up to 6 Å on each side of the interface, and the same atoms of each slab alone, for up to three pairs of endings. The values are those of the pair with the highest work of separation less the cost of its two cuts, which is the potential's less what the bare slabs gain in DFT. Band edges are those of the unstrained bulk crystals in HSE06, plus any spin–orbit shift from r²SCAN in VASP, lined up by the atoms' potentials in each slab's middle, and followed to the interface along any field there.", "check_against_measurements": {"summary": "The valence offsets were compared with published measurements on 103 pairs, whatever face was measured, and the conduction offsets on 40, many of them derived from measured gaps. They were 0.91 and 0.93 eV off (root mean square). Half of the valence offsets were within 0.38 eV, but 19 missed by over 1 eV, and the worst by 3.9 eV. Sorted afterwards, those with a face that is said to be made neutral by a partly filled plane, or with a warning of a field, did no better than predicting no change, and those with a gap of over 6 eV were about 1.2 eV off. The work and the dipole are unchecked. About a fifth of the library was added after this comparison: most of its magnets, ordered alloys and semimetals, every crystal of over 24 atoms, and those with Pr, Nd or a noble gas.", "properties": {"valence offset": {"bar": "missed, with a mean error in a change of 0.92 eV, against a bar of 0.35 and 1.76 for predicting no change", "least_change_taken_as_resolved": "0.95 eV"}, "conduction offset": {"bar": "missed, with a mean error in a change of 0.70 eV, against a bar of 0.35 and 1.42 for predicting no change", "least_change_taken_as_resolved": "0.95 eV"}}}, "known_limit": "Our DFT code often warns that a k-mesh, which is shifted off Γ, lacks the crystal's symmetry. For 107 bulk crystals with that warning, the HSE06 gaps were within 0.1 eV of VASP's. Its effect on the slabs is untested.", "warnings": ["Only those faces of SiB₃ that have small cells were tried, so it may have one of lower energy.", "Nothing tests how far the two crystals would react in time, or whether this interface could be grown. Other faces, endings or oxygen contents can give very different values."], "caution": "Some of these results are doubtful; see the notes after them.", "substrate": {"formula": "SiB3", "space_group": "Imma", "lattice_lengths_A": [8.352, 12.542, 6.2], "face": "(010)", "cells_in_the_ending": 1, "outer_planes_before_relaxing": "Si₂, Si₂ at 1.2 Å, B₄ at 1.7 Å, B₄ at 2.2 Å (the cut goes through a plane of Si₄, and leaves it partly filled, with Si₂)", "on_the_relaxed_bare_face": "each element's outermost atom lies at a depth of 0.0 Å for Si and 1.4 Å for B", "hse06_gap_eV": 2.19, "r2scan_rvv10_gap_without_spin_orbit_coupling_eV": 1.53, "spin_orbit_coupling_included": false, "bare_ionisation_energy_eV": 6.0, "bare_electron_affinity_eV": 3.81}, "film": {"formula": "SrCl2", "space_group": "Fm-3m", "lattice_lengths_A": [6.962, 6.962, 6.962], "face": "(110)", "cells_in_the_ending": 1, "outer_planes_before_relaxing": "SrCl₂, SrCl₂ at 2.5 Å", "on_the_relaxed_bare_face": "each element's outermost atom lies at a depth of 0.0 Å for Cl and 0.3 Å for Sr", "note": "The lattice lengths are the unstrained crystal's, and the bare levels the strained film's.", "hse06_gap_eV": 6.65, "r2scan_rvv10_gap_without_spin_orbit_coupling_eV": 5.85, "spin_orbit_coupling_included": true, "bare_ionisation_energy_eV": 7.27, "bare_electron_affinity_eV": 0.62}, "fit": "3 cells of SrCl₂(110) on 2 of SiB₃(010), with [1-1-2] along [100], in 103.6 Å² and 328 atoms; the film is strained by +2.8% and −2.1% in the plane and −0.4% along its normal", "values": {"valence_offset_eV": -2.72, "conduction_offset_eV": 1.74, "work_of_separation_J_per_m2": 0.47, "shortest_distance_across_A": 2.33, "interface_dipole_eV": -1.45, "alignment": "straddling (type I), with the lower conduction edge in SiB₃ and the higher valence edge in SiB₃"}, "standard_errors": {}, "definitions": {"valence_offset_eV": "The film's valence edge less the substrate's.", "conduction_offset_eV": "The film's conduction edge less the substrate's.", "work_of_separation_J_per_m2": "The energy to part the interface into two relaxed slabs, with the film still strained.", "shortest_distance_across_A": "The shortest distance between an atom of the substrate and one of the film.", "interface_dipole_eV": "How far joining raises the film's levels against the substrate's, from where a common vacuum level puts them."}, "search": ["the learned potential PET-MAD, with D3's dispersion, relaxed 32 placings, and has a work of separation of 0.42 J/m² for this one", "SiB₃ ends, before relaxing and in one cell of its face, in Si₂, Si₂ at 1.2 Å, B₄ at 1.7 Å, B₄ at 2.2 Å (the cut goes through a plane of Si₄, and leaves it partly filled, with Si₂)", "SrCl₂ ends, before relaxing and in one cell of its face, in SrCl₂, SrCl₂ at 2.5 Å"], "other_endings": [], "bonding": "shortest distance across 2.33 Å (Cl–Si, the film's atom first); contacts within 1.17 times their covalent radii and 0.7 Å of both atoms' shortest: Cl–Si 1.9 per nm² at 2.33 Å, Sr–Si 3.9 per nm² at 3.04–3.50 Å", "structure": {"cell_A": [[0.0, 8.352, 0.0], [-12.399, 0.0, 0.0], [0.0, 0.0, 57.6]], "symbols": "Si Si Si Si B B B B B B B B B B B B B B B B B B B B B B B B Si Si Si Si Si Si Si Si B B B B B B B B B B B B B B B B B B B B B B B B Si Si Si Si Si Si Si Si B B B B B B B B B B B B B B B B B B B B B B B B Si Si Si Si Si Si Si Si B B B B B B B B B B B B B B B B B B B B B B B B Si Si Si Si Si Si Si Si B B B B B B B B B B B B B B B B B B B B B B B B Si Si Si Si Si Si Si Si B B B B B B B B B B B B B B B B B B B B B B B B Si Si Si Si Si Si Si Si B B B B B B B B B B B B B B B B B B B B B B B B Si Si Si Si Si Si Si Si B B B B B B B B B B B B B B B B B B B B B B B B Si Si Si Si Sr Cl Cl Sr Cl Cl Sr Cl Cl Sr Cl Cl Sr Cl Cl Sr Cl Cl Sr Cl Cl Sr Cl Cl Sr Cl Cl Sr Cl Cl Sr Cl Cl Sr Cl Cl Sr Cl Cl Sr Cl Cl Sr Cl Cl Sr Cl Cl Sr Cl Cl Sr Cl Cl Sr Cl Cl Sr Cl Cl Sr Cl Cl Sr Cl Cl Sr Cl Cl Sr Cl Cl", "substrate_atoms": 256, "positions_from_the_learned_potential_A": [[-2.47, 2.21, 7.0], [-0.18, 2.19, 6.59], [-3.12, 4.14, 7.94], [-6.2, 0.41, 7.99], [-0.04, 3.22, 8.47], [-3.07, 7.54, 8.61], [-0.05, 4.95, 8.64], [-3.06, 0.93, 8.48], [-4.8, 4.17, 8.96], [-4.5, 0.03, 8.95], [-1.46, 4.17, 9.06], [-1.66, 8.35, 9.06], [-5.23, 2.71, 9.9], [-4.08, 6.89, 9.86], [-5.26, 5.65, 9.87], [-4.06, 1.47, 9.9], [-0.96, 5.65, 9.93], [-2.13, 1.46, 9.96], [-0.97, 2.71, 9.98], [-2.14, 6.88, 9.92], [-4.77, 4.19, 10.77], [-4.54, 8.35, 10.77], [-1.39, 4.18, 10.86], [-1.72, 8.33, 10.86], [-6.17, 5.11, 11.32], [-3.13, 0.9, 11.32], [-6.17, 3.27, 11.32], [-3.14, 7.42, 11.31], [-3.08, 4.18, 11.85], [-0.02, 8.35, 11.85], [-5.81, 6.11, 13.04], [-3.49, 6.42, 13.04], [-5.81, 2.24, 13.04], [-3.49, 1.94, 13.04], [-0.02, 0.0, 14.23], [-3.08, 4.18, 14.23], [-3.12, 7.43, 14.76], [-6.18, 3.25, 14.76], [-3.12, 0.93, 14.76], [-6.18, 5.1, 14.76], [-1.71, 0.0, 15.24], [-1.39, 4.18, 15.24], [-4.52, 0.0, 15.3], [-4.78, 4.18, 15.3], [-2.14, 6.89, 16.15], [-0.96, 2.71, 16.15], [-2.14, 1.46, 16.15], [-0.96, 5.64, 16.15], [-4.06, 1.46, 16.19], [-5.24, 5.64, 16.19], [-4.06, 6.89, 16.19], [-5.24, 2.71, 16.19], [-1.68, 0.0, 17.04], [-1.42, 4.18, 17.04], [-4.49, 0.0, 17.11], [-4.81, 4.18, 17.11], [-3.08, 0.93, 17.59], [-0.02, 5.1, 17.59], [-3.08, 7.43, 17.59], [-0.02, 3.25, 17.59], [-6.18, 0.0, 18.11], [-3.12, 4.18, 18.11], [-2.71, 1.94, 19.31], [-0.39, 2.24, 19.31], [-2.71, 6.42, 19.31], [-0.39, 6.11, 19.31], [-3.12, 4.18, 20.5], [-6.18, 0.0, 20.5], [-0.02, 3.25, 21.03], [-3.08, 7.43, 21.03], [-0.02, 5.1, 21.03], [-3.08, 0.93, 21.03], [-4.81, 4.18, 21.51], [-4.49, 0.0, 21.51], [-1.42, 4.18, 21.57], [-1.68, 0.0, 21.57], [-5.24, 2.71, 22.42], [-4.06, 6.89, 22.42], [-5.24, 5.64, 22.42], [-4.06, 1.46, 22.42], [-0.96, 5.64, 22.46], [-2.14, 1.46, 22.46], [-0.96, 2.71, 22.46], [-2.14, 6.89, 22.46], [-4.78, 4.18, 23.31], [-4.52, 0.0, 23.31], [-1.39, 4.18, 23.38], [-1.71, 0.0, 23.38], [-6.18, 5.1, 23.86], [-3.12, 0.93, 23.86], [-6.18, 3.25, 23.86], [-3.12, 7.43, 23.86], [-3.08, 4.18, 24.38], [-0.02, 0.0, 24.38], [-5.81, 6.11, 25.58], [-3.49, 6.42, 25.58], [-5.81, 2.24, 25.58], [-3.49, 1.94, 25.58], [-0.03, 8.3, 26.78], [-3.07, 4.23, 26.78], [-3.13, 7.36, 27.37], [-6.17, 3.35, 27.2], [-3.13, 0.84, 27.23], [-6.17, 5.17, 27.36], [-1.73, 8.31, 27.78], [-1.38, 4.22, 27.78], [-4.53, 8.31, 27.85], [-4.77, 4.23, 27.84], [-2.14, 6.93, 28.85], [-0.95, 2.69, 28.54], [-2.15, 1.49, 28.54], [-0.96, 5.6, 28.85], [-4.05, 1.48, 28.58], [-5.23, 5.59, 28.89], [-4.09, 6.93, 28.89], [-5.25, 2.69, 28.55], [-1.68, 0.17, 29.58], [-1.42, 4.01, 29.58], [-4.49, 0.17, 29.66], [-4.8, 4.0, 29.63], [-3.08, 1.17, 30.04], [-0.01, 4.89, 30.25], [-3.09, 7.64, 30.24], [-0.03, 3.01, 30.04], [-6.19, 0.99, 30.27], [-3.1, 3.35, 30.45], [-2.71, 6.24, 31.66], [-0.36, 6.29, 31.67], [-8.67, 2.21, 7.0], [-6.38, 2.19, 6.59], [-9.32, 4.14, 7.94], [-0.0, 0.41, 7.99], [-6.24, 3.22, 8.47], [-9.27, 7.54, 8.61], [-6.25, 4.95, 8.64], [-9.26, 0.93, 8.48], [-11.0, 4.17, 8.96], [-10.7, 0.03, 8.95], [-7.66, 4.17, 9.06], [-7.85, 8.35, 9.06], [-11.43, 2.71, 9.9], [-10.28, 6.89, 9.86], [-11.46, 5.65, 9.87], [-10.26, 1.47, 9.9], [-7.16, 5.65, 9.93], [-8.33, 1.46, 9.96], [-7.17, 2.71, 9.98], [-8.34, 6.88, 9.92], [-10.97, 4.19, 10.77], [-10.74, 8.35, 10.77], [-7.59, 4.18, 10.86], [-7.92, 8.33, 10.86], [-12.37, 5.11, 11.32], [-9.33, 0.9, 11.32], [-12.37, 3.27, 11.32], [-9.34, 7.42, 11.31], [-9.28, 4.18, 11.85], [-6.22, 8.35, 11.85], [-12.01, 6.11, 13.04], [-9.69, 6.42, 13.04], [-12.01, 2.24, 13.04], [-9.69, 1.94, 13.04], [-6.22, 0.0, 14.23], [-9.28, 4.18, 14.23], [-9.32, 7.43, 14.76], [-12.38, 3.25, 14.76], [-9.32, 0.93, 14.76], [-12.38, 5.1, 14.76], [-7.91, 0.0, 15.24], [-7.59, 4.18, 15.24], [-10.72, 0.0, 15.3], [-10.98, 4.18, 15.3], [-8.34, 6.89, 16.15], [-7.16, 2.71, 16.15], [-8.34, 1.46, 16.15], [-7.16, 5.64, 16.15], [-10.26, 1.46, 16.19], [-11.44, 5.64, 16.19], [-10.26, 6.89, 16.19], [-11.44, 2.71, 16.19], [-7.88, 0.0, 17.04], [-7.62, 4.18, 17.04], [-10.69, 0.0, 17.11], [-11.01, 4.18, 17.11], [-9.28, 0.93, 17.59], [-6.22, 5.1, 17.59], [-9.28, 7.43, 17.59], [-6.22, 3.25, 17.59], [-12.38, 0.0, 18.11], [-9.32, 4.18, 18.11], [-8.91, 1.94, 19.31], [-6.59, 2.24, 19.31], [-8.91, 6.42, 19.31], [-6.59, 6.11, 19.31], [-9.32, 4.18, 20.5], [-12.38, 0.0, 20.5], [-6.22, 3.25, 21.03], [-9.28, 7.43, 21.03], [-6.22, 5.1, 21.03], [-9.28, 0.93, 21.03], [-11.01, 4.18, 21.51], [-10.69, 0.0, 21.51], [-7.62, 4.18, 21.57], [-7.88, 0.0, 21.57], [-11.44, 2.71, 22.42], [-10.26, 6.89, 22.42], [-11.44, 5.64, 22.42], [-10.26, 1.46, 22.42], [-7.16, 5.64, 22.46], [-8.34, 1.46, 22.46], [-7.16, 2.71, 22.46], [-8.34, 6.89, 22.46], [-10.98, 4.18, 23.31], [-10.72, 0.0, 23.31], [-7.59, 4.18, 23.38], [-7.91, 0.0, 23.38], [-12.38, 5.1, 23.86], [-9.32, 0.93, 23.86], [-12.38, 3.25, 23.86], [-9.32, 7.43, 23.86], [-9.28, 4.18, 24.38], [-6.22, 0.0, 24.38], [-12.01, 6.11, 25.58], [-9.69, 6.42, 25.58], [-12.01, 2.24, 25.58], [-9.69, 1.94, 25.58], [-6.22, 8.3, 26.76], [-9.28, 4.23, 26.76], [-9.33, 7.36, 27.36], [-12.38, 3.34, 27.22], [-9.34, 0.83, 27.2], [-12.37, 5.17, 27.37], [-7.92, 8.3, 27.75], [-7.58, 4.23, 27.75], [-10.74, 8.3, 27.84], [-10.97, 4.22, 27.85], [-8.33, 6.94, 28.84], [-7.15, 2.7, 28.49], [-8.36, 1.49, 28.49], [-7.17, 5.59, 28.84], [-10.26, 1.48, 28.56], [-11.42, 5.59, 28.89], [-10.27, 6.94, 28.89], [-11.46, 2.69, 28.58], [-7.87, 0.19, 29.54], [-7.63, 3.99, 29.55], [-10.7, 0.17, 29.64], [-11.01, 4.0, 29.66], [-9.28, 1.15, 30.0], [-6.24, 4.84, 30.22], [-9.26, 7.69, 30.22], [-6.22, 3.02, 30.0], [-0.0, 0.83, 30.45], [-9.3, 3.18, 30.27], [-8.91, 6.48, 31.73], [-6.58, 6.06, 31.73], [-5.67, 3.47, 50.7], [-8.71, 3.45, 51.01], [-6.77, 0.7, 51.01], [-5.68, 7.64, 48.6], [-4.6, 2.06, 48.46], [-6.75, 4.87, 48.45], [-5.68, 3.46, 46.04], [-8.75, 3.47, 46.05], [-6.73, 0.67, 46.05], [-5.68, 7.64, 43.59], [-4.62, 2.08, 43.59], [-6.73, 4.84, 43.59], [-5.68, 3.46, 41.14], [-8.75, 3.47, 41.14], [-6.73, 0.67, 41.14], [-5.68, 7.64, 38.69], [-4.62, 2.08, 38.69], [-6.73, 4.84, 38.69], [-5.56, 3.44, 36.27], [-8.66, 3.44, 36.32], [-6.83, 0.71, 36.33], [-5.66, 7.86, 34.03], [-4.54, 2.11, 33.83], [-6.72, 4.84, 33.74], [-1.54, 6.25, 50.7], [-4.58, 6.23, 51.01], [-2.64, 3.49, 51.01], [-1.54, 2.07, 48.6], [-0.47, 4.84, 48.46], [-2.61, 7.65, 48.45], [-1.54, 6.24, 46.04], [-4.62, 6.25, 46.05], [-2.6, 3.45, 46.05], [-1.54, 2.07, 43.59], [-0.49, 4.86, 43.59], [-2.6, 7.63, 43.59], [-1.54, 6.24, 41.14], [-4.62, 6.25, 41.14], [-2.6, 3.45, 41.14], [-1.54, 2.07, 38.69], [-0.49, 4.86, 38.69], [-2.6, 7.63, 38.69], [-1.54, 6.25, 36.3], [-4.62, 6.26, 36.26], [-2.48, 3.49, 36.12], [-1.55, 2.08, 33.5], [-0.33, 5.02, 33.69], [-2.76, 7.5, 33.7], [-9.8, 0.68, 50.7], [-0.44, 0.66, 51.01], [-10.9, 6.27, 51.01], [-9.81, 4.85, 48.6], [-8.74, 7.63, 48.46], [-10.88, 2.08, 48.45], [-9.81, 0.68, 46.04], [-0.49, 0.69, 46.05], [-10.86, 6.24, 46.05], [-9.81, 4.85, 43.59], [-8.75, 7.65, 43.59], [-10.86, 2.06, 43.59], [-9.81, 0.68, 41.14], [-0.49, 0.69, 41.14], [-10.86, 6.24, 41.14], [-9.81, 4.85, 38.69], [-8.75, 7.65, 38.69], [-10.86, 2.06, 38.69], [-9.93, 0.7, 36.27], [-0.61, 0.66, 36.13], [-10.87, 6.24, 36.26], [-9.82, 4.66, 34.03], [-8.78, 7.69, 33.73], [-10.96, 2.06, 33.85]], "relaxed_positions_A": [[-2.47, 2.21, 7.0], [-0.18, 2.19, 6.59], [-3.12, 4.14, 7.94], [-6.2, 0.41, 7.99], [-0.04, 3.22, 8.47], [-3.07, 7.54, 8.61], [-0.05, 4.95, 8.64], [-3.06, 0.93, 8.48], [-4.8, 4.17, 8.96], [-4.5, 0.03, 8.95], [-1.46, 4.17, 9.06], [-1.66, 8.35, 9.06], [-5.23, 2.71, 9.9], [-4.08, 6.89, 9.86], [-5.26, 5.65, 9.87], [-4.06, 1.47, 9.9], [-0.96, 5.65, 9.93], [-2.13, 1.46, 9.96], [-0.97, 2.71, 9.98], [-2.14, 6.88, 9.92], [-4.77, 4.19, 10.77], [-4.54, 8.35, 10.77], [-1.39, 4.18, 10.86], [-1.72, 8.33, 10.86], [-6.17, 5.11, 11.32], [-3.13, 0.9, 11.32], [-6.17, 3.27, 11.32], [-3.14, 7.42, 11.31], [-3.08, 4.18, 11.85], [-0.02, 8.35, 11.85], [-5.81, 6.11, 13.04], [-3.49, 6.42, 13.04], [-5.81, 2.24, 13.04], [-3.49, 1.94, 13.04], [-0.02, 0.0, 14.23], [-3.08, 4.18, 14.23], [-3.12, 7.43, 14.76], [-6.18, 3.25, 14.76], [-3.12, 0.93, 14.76], [-6.18, 5.1, 14.76], [-1.71, 0.0, 15.24], [-1.39, 4.18, 15.24], [-4.52, 0.0, 15.3], [-4.78, 4.18, 15.3], [-2.14, 6.89, 16.15], [-0.96, 2.71, 16.15], [-2.14, 1.46, 16.15], [-0.96, 5.64, 16.15], [-4.06, 1.46, 16.19], [-5.24, 5.64, 16.19], [-4.06, 6.89, 16.19], [-5.24, 2.71, 16.19], [-1.68, 0.0, 17.04], [-1.42, 4.18, 17.04], [-4.49, 0.0, 17.11], [-4.81, 4.18, 17.11], [-3.08, 0.93, 17.59], [-0.02, 5.1, 17.59], [-3.08, 7.43, 17.59], [-0.02, 3.25, 17.59], [-6.18, 0.0, 18.11], [-3.12, 4.18, 18.11], [-2.71, 1.94, 19.31], [-0.39, 2.24, 19.31], [-2.71, 6.42, 19.31], [-0.39, 6.11, 19.31], [-3.12, 4.18, 20.5], [-6.18, 0.0, 20.5], [-0.02, 3.25, 21.03], [-3.08, 7.43, 21.03], [-0.02, 5.1, 21.03], [-3.08, 0.93, 21.03], [-4.81, 4.18, 21.51], [-4.49, 0.0, 21.51], [-1.42, 4.18, 21.57], [-1.68, 0.0, 21.57], [-5.24, 2.71, 22.42], [-4.06, 6.89, 22.42], [-5.24, 5.64, 22.42], [-4.06, 1.46, 22.42], [-0.96, 5.64, 22.46], [-2.14, 1.46, 22.46], [-0.96, 2.71, 22.46], [-2.14, 6.89, 22.46], [-4.78, 4.18, 23.31], [-4.52, 0.0, 23.31], [-1.39, 4.18, 23.38], [-1.71, 0.0, 23.38], [-6.18, 5.1, 23.86], [-3.12, 0.93, 23.86], [-6.18, 3.25, 23.86], [-3.12, 7.43, 23.86], [-3.08, 4.18, 24.38], [-0.02, 0.0, 24.38], [-5.81, 6.11, 25.58], [-3.49, 6.42, 25.58], [-5.81, 2.24, 25.58], [-3.49, 1.94, 25.58], [-0.02, 8.29, 26.78], [-3.08, 4.24, 26.78], [-3.13, 7.37, 27.36], [-6.17, 3.32, 27.23], [-3.1, 0.87, 27.25], [-6.18, 5.16, 27.36], [-1.72, 8.32, 27.79], [-1.38, 4.21, 27.8], [-4.52, 8.33, 27.84], [-4.77, 4.22, 27.85], [-2.14, 6.91, 28.8], [-0.97, 2.7, 28.6], [-2.13, 1.48, 28.6], [-0.96, 5.62, 28.8], [-4.02, 1.49, 28.63], [-5.25, 5.6, 28.86], [-4.11, 6.92, 28.85], [-5.21, 2.71, 28.61], [-1.67, 0.09, 29.61], [-1.43, 4.09, 29.61], [-4.51, 0.14, 29.67], [-4.79, 4.06, 29.67], [-3.07, 1.04, 30.03], [0.02, 4.97, 30.21], [-3.12, 7.56, 30.21], [-0.03, 3.13, 30.03], [-6.2, 0.93, 30.37], [-3.1, 3.75, 30.7], [-2.71, 6.11, 31.57], [-0.39, 6.42, 31.57], [-8.67, 2.21, 7.0], [-6.38, 2.19, 6.59], [-9.32, 4.14, 7.94], [-0.0, 0.41, 7.99], [-6.24, 3.22, 8.47], [-9.27, 7.54, 8.61], [-6.25, 4.95, 8.64], [-9.26, 0.93, 8.48], [-11.0, 4.17, 8.96], [-10.7, 0.03, 8.95], [-7.66, 4.17, 9.06], [-7.85, 8.35, 9.06], [-11.43, 2.71, 9.9], [-10.28, 6.89, 9.86], [-11.46, 5.65, 9.87], [-10.26, 1.47, 9.9], [-7.16, 5.65, 9.93], [-8.33, 1.46, 9.96], [-7.17, 2.71, 9.98], [-8.34, 6.88, 9.92], [-10.97, 4.19, 10.77], [-10.74, 8.35, 10.77], [-7.59, 4.18, 10.86], [-7.92, 8.33, 10.86], [-12.37, 5.11, 11.32], [-9.33, 0.9, 11.32], [-12.37, 3.27, 11.32], [-9.34, 7.42, 11.31], [-9.28, 4.18, 11.85], [-6.22, 8.35, 11.85], [-12.01, 6.11, 13.04], [-9.69, 6.42, 13.04], [-12.01, 2.24, 13.04], [-9.69, 1.94, 13.04], [-6.22, 0.0, 14.23], [-9.28, 4.18, 14.23], [-9.32, 7.43, 14.76], [-12.38, 3.25, 14.76], [-9.32, 0.93, 14.76], [-12.38, 5.1, 14.76], [-7.91, 0.0, 15.24], [-7.59, 4.18, 15.24], [-10.72, 0.0, 15.3], [-10.98, 4.18, 15.3], [-8.34, 6.89, 16.15], [-7.16, 2.71, 16.15], [-8.34, 1.46, 16.15], [-7.16, 5.64, 16.15], [-10.26, 1.46, 16.19], [-11.44, 5.64, 16.19], [-10.26, 6.89, 16.19], [-11.44, 2.71, 16.19], [-7.88, 0.0, 17.04], [-7.62, 4.18, 17.04], [-10.69, 0.0, 17.11], [-11.01, 4.18, 17.11], [-9.28, 0.93, 17.59], [-6.22, 5.1, 17.59], [-9.28, 7.43, 17.59], [-6.22, 3.25, 17.59], [-12.38, 0.0, 18.11], [-9.32, 4.18, 18.11], [-8.91, 1.94, 19.31], [-6.59, 2.24, 19.31], [-8.91, 6.42, 19.31], [-6.59, 6.11, 19.31], [-9.32, 4.18, 20.5], [-12.38, 0.0, 20.5], [-6.22, 3.25, 21.03], [-9.28, 7.43, 21.03], [-6.22, 5.1, 21.03], [-9.28, 0.93, 21.03], [-11.01, 4.18, 21.51], [-10.69, 0.0, 21.51], [-7.62, 4.18, 21.57], [-7.88, 0.0, 21.57], [-11.44, 2.71, 22.42], [-10.26, 6.89, 22.42], [-11.44, 5.64, 22.42], [-10.26, 1.46, 22.42], [-7.16, 5.64, 22.46], [-8.34, 1.46, 22.46], [-7.16, 2.71, 22.46], [-8.34, 6.89, 22.46], [-10.98, 4.18, 23.31], [-10.72, 0.0, 23.31], [-7.59, 4.18, 23.38], [-7.91, 0.0, 23.38], [-12.38, 5.1, 23.86], [-9.32, 0.93, 23.86], [-12.38, 3.25, 23.86], [-9.32, 7.43, 23.86], [-9.28, 4.18, 24.38], [-6.22, 0.0, 24.38], [-12.01, 6.11, 25.58], [-9.69, 6.42, 25.58], [-12.01, 2.24, 25.58], [-9.69, 1.94, 25.58], [-6.22, 8.31, 26.77], [-9.28, 4.22, 26.77], [-9.32, 7.37, 27.36], [-12.39, 3.31, 27.25], [-9.33, 0.86, 27.23], [-12.37, 5.15, 27.37], [-7.92, 8.32, 27.77], [-7.58, 4.21, 27.77], [-10.72, 8.31, 27.85], [-10.98, 4.19, 27.84], [-8.32, 6.93, 28.83], [-7.15, 2.69, 28.54], [-8.35, 1.48, 28.54], [-7.18, 5.6, 28.83], [-10.29, 1.47, 28.61], [-11.39, 5.61, 28.85], [-10.25, 6.92, 28.86], [-11.48, 2.69, 28.63], [-7.87, 0.17, 29.58], [-7.62, 4.01, 29.58], [-10.71, 0.12, 29.66], [-10.99, 4.04, 29.67], [-9.29, 1.13, 30.04], [-6.24, 4.89, 30.23], [-9.26, 7.64, 30.23], [-6.21, 3.04, 30.04], [-0.0, 0.42, 30.7], [-9.3, 3.24, 30.37], [-8.92, 6.29, 31.66], [-6.58, 6.24, 31.66], [-5.68, 3.48, 50.76], [-8.72, 3.46, 51.06], [-6.78, 0.72, 51.07], [-5.68, 7.65, 48.66], [-4.61, 2.07, 48.51], [-6.75, 4.88, 48.51], [-5.68, 3.47, 46.1], [-8.76, 3.48, 46.1], [-6.74, 0.68, 46.1], [-5.68, 7.65, 43.65], [-4.63, 2.09, 43.65], [-6.74, 4.86, 43.65], [-5.68, 3.47, 41.2], [-8.76, 3.48, 41.2], [-6.74, 0.68, 41.2], [-5.68, 7.65, 38.75], [-4.63, 2.09, 38.75], [-6.74, 4.86, 38.75], [-5.54, 3.45, 36.25], [-8.64, 3.44, 36.42], [-6.85, 0.73, 36.42], [-5.77, 7.76, 34.16], [-4.49, 1.93, 33.97], [-6.62, 4.88, 33.81], [-1.55, 6.26, 50.76], [-4.58, 6.24, 51.06], [-2.64, 3.5, 51.07], [-1.55, 2.08, 48.66], [-0.48, 4.86, 48.51], [-2.62, 7.66, 48.51], [-1.55, 6.26, 46.1], [-4.63, 6.27, 46.1], [-2.6, 3.46, 46.1], [-1.55, 2.08, 43.65], [-0.49, 4.88, 43.65], [-2.6, 7.64, 43.65], [-1.55, 6.26, 41.2], [-4.63, 6.27, 41.2], [-2.6, 3.46, 41.2], [-1.55, 2.08, 38.75], [-0.49, 4.88, 38.75], [-2.6, 7.64, 38.75], [-1.55, 6.26, 36.3], [-4.61, 6.26, 36.41], [-2.42, 3.52, 36.11], [-1.55, 2.08, 33.36], [-0.14, 5.39, 33.64], [-2.96, 7.14, 33.64], [-9.81, 0.7, 50.76], [-0.45, 0.67, 51.06], [-10.91, 6.28, 51.07], [-9.82, 4.87, 48.66], [-8.74, 7.64, 48.51], [-10.89, 2.1, 48.51], [-9.82, 0.69, 46.1], [-0.49, 0.7, 46.1], [-10.87, 6.25, 46.1], [-9.82, 4.86, 43.65], [-8.76, 7.66, 43.65], [-10.87, 2.07, 43.65], [-9.82, 0.69, 41.2], [-0.49, 0.7, 41.2], [-10.87, 6.25, 41.2], [-9.82, 4.86, 38.75], [-8.76, 7.66, 38.75], [-10.87, 2.07, 38.75], [-9.96, 0.72, 36.25], [-0.67, 0.64, 36.11], [-10.89, 6.25, 36.41], [-9.72, 4.76, 34.16], [-8.87, 7.64, 33.81], [-11.02, 2.24, 33.97]], "largest_force_eV_per_A": 0.056}, "notes_on_the_results": {"warnings": ["Alone, the slab of SiB₃ has states deep in its gap, as a face that isn't fully reconstructed does. Its bare levels, the dipole and the work may therefore be far from a real surface's, and so may the line-up where the crystals hardly bond.", "The joined cell has next to no gap in r²SCAN, so the offsets depend on how the states there are filled.", "Alone, the slab of SiB₃ has rearranged, moving an atom of Si by 2.0 Å. Its bare levels are that slab's, and the work is measured against it."]}, "run_times": ["structure search with the learned potential PET-MAD and D3 (328 atoms): 842 s on 16 vCPUs (Intel Xeon).", "r²SCAN+rVV10 potentials and edges of a bulk crystal in our DFT code, 2 runs (3 to 32 atoms): 4 to 14 s each on 16 vCPUs (AMD EPYC).", "HSE06 band edges of a bulk crystal in our DFT code, 2 runs (3 to 32 atoms): 5 to 16 s each on 16 vCPUs (AMD EPYC, Intel Xeon).", "r²SCAN+rVV10 relaxation of a slab in our DFT code, 3 runs (72 to 328 atoms): 45 to 1,401 s each on 16 vCPUs (Intel Xeon).", "r²SCAN+rVV10 single point of a slab in our DFT code, 3 runs (72 to 328 atoms): 37 to 1,152 s each on 16 vCPUs (AMD EPYC, Intel Xeon)."]}